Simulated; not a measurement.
{"series": "Adsorption of AsH3 on bare oxides", "what_changes": "the oxide", "about": "These values are gathered from the members' own records, and the series may have further members that aren't given here. A pair of members is compared in the methods that have both. The methods disagree on it if two put it in opposite orders, each by more than any stated margin, and it's otherwise too close to tell if one is within that margin. Signs are counted likewise. A percentage is null where the mean size is within the margin. Agreement between methods doesn't show that they're right.", "quantities": [{"quantity": "adsorption energy, in eV", "methods_and_checks": ["Plane-wave PAW DFT, with one adsorbate in a periodic slab's cell. A learned potential proposed the poses, r²SCAN+rVV10 relaxed the best, and the other functionals took its lowest structure, which they relaxed again on metals and left as it was elsewhere, so another form may be lower in them. Each value is for the lowest structure found in which the adsorbate stays whole, counted from the clean slab and the free adsorbate, and is negative for binding. A member that reacted in every start, or in effect in its lowest structure, is missing. Reactions weren't searched for and no barrier was calculated, so a member with no remark on a lower product may be only metastable too. Members can also differ in their cell, as each one's coverage shows, and unlike surfaces in their slab's thickness and in how fully they're ended."], "members": [{"member": "bare MgO(100)", "note": "0.7 per nm²; As partly bonded to the surface's Mg at 3.02 Å; its class is unchecked against measurements", "r²SCAN+rVV10": -0.32, "rev-vdW-DF2": -0.24, "RPBE-D3": -0.4, "HSE06-D3": -0.49, "ωB97M-V": -0.33}, {"member": "bare α-Al₂O₃(0001)", "note": "0.7 per nm²; As bonded to the surface's Al at 2.56 Å; its class is unchecked against measurements", "r²SCAN+rVV10": -0.79, "rev-vdW-DF2": -0.69, "RPBE-D3": -0.72, "HSE06-D3": -0.95, "ωB97M-V": -0.76}, {"member": "bare α-quartz SiO₂(0001), closed by siloxane bridges", "note": "0.7 per nm²; no bond to the surface; its class is unchecked against measurements", "r²SCAN+rVV10": -0.17, "rev-vdW-DF2": -0.17, "RPBE-D3": -0.22, "HSE06-D3": -0.26, "ωB97M-V": -0.19}, {"member": "bare anatase TiO₂(101)", "note": "0.9 per nm²; As bonded to the surface's Ti at 2.90 Å; its class is unchecked against measurements", "r²SCAN+rVV10": -0.57, "rev-vdW-DF2": -0.47, "RPBE-D3": -0.51, "HSE06-D3": -0.71, "ωB97M-V": -0.58}, {"member": "bare Cu₂O(111)", "note": "0.8 per nm²; As bonded to the surface's Cu at 2.25 Å; counted from a metastable form of the clean slab; its class is unchecked against measurements; its own record has a doubt", "r²SCAN+rVV10": -1.31, "rev-vdW-DF2": -1.17, "RPBE-D3": -1.31, "HSE06-D3": -1.51, "ωB97M-V": -1.4}, {"member": "bare wurtzite ZnO(10-10)", "note": "0.7 per nm²; As bonded to the surface's Zn at 2.50 Å; its class is unchecked against measurements", "r²SCAN+rVV10": -0.88, "rev-vdW-DF2": -0.75, "RPBE-D3": -0.83, "HSE06-D3": -0.94, "ωB97M-V": -0.84}, {"member": "bare β-Ga₂O₃(010)", "note": "0.7 per nm²; As bonded to the surface's Ga at 2.52 Å; counted from a metastable form of the clean slab; the search also met a lower product of a reaction, at -2.36 eV in r²SCAN+rVV10; its class is unchecked against measurements", "r²SCAN+rVV10": -1.05, "rev-vdW-DF2": -0.87, "RPBE-D3": -0.85, "HSE06-D3": -1.12, "ωB97M-V": -1.01}, {"member": "bare bixbyite Y₂O₃(111)", "note": "0.5 per nm²; As bonded to the surface's Y at 3.17 Å; the search also met a lower product of a reaction, at -1.89 eV in r²SCAN+rVV10; its class is unchecked against measurements", "r²SCAN+rVV10": -0.58, "rev-vdW-DF2": -0.48, "RPBE-D3": -0.52, "HSE06-D3": -0.7, "ωB97M-V": -0.59}, {"member": "bare monoclinic ZrO₂(-111)", "note": "0.8 per nm²; As bonded to the surface's Zr at 3.02 Å; its class is unchecked against measurements", "r²SCAN+rVV10": -0.59, "rev-vdW-DF2": -0.5, "RPBE-D3": -0.52, "HSE06-D3": -0.73, "ωB97M-V": -0.63}, {"member": "bare bixbyite In₂O₃(111)", "note": "0.6 per nm²; As bonded to the surface's In at 2.97 Å; the search also met a lower product of a reaction, at -1.58 eV in r²SCAN+rVV10; that product may have a partly filled band, so its energy may depend more than usual on the coverage; its class is unchecked against measurements; its own record has a doubt", "r²SCAN+rVV10": -0.61, "rev-vdW-DF2": -0.48, "RPBE-D3": -0.49, "HSE06-D3": -0.68, "ωB97M-V": -0.59}, {"member": "bare rutile SnO₂(110)", "note": "0.8 per nm²; As bonded to the surface's Sn at 2.76 Å; the search also met a lower product of a reaction, at -1.82 eV in r²SCAN+rVV10; that product may have a partly filled band, so its energy may depend more than usual on the coverage; its class is unchecked against measurements; its own record has a doubt", "r²SCAN+rVV10": -1.13, "rev-vdW-DF2": -0.92, "RPBE-D3": -0.88, "HSE06-D3": -1.26, "ωB97M-V": -1.17}, {"member": "bare hexagonal La₂O₃(0001)", "note": "0.8 per nm²; As bonded to the surface's La at 3.37 Å; its class is unchecked against measurements", "r²SCAN+rVV10": -0.36, "rev-vdW-DF2": -0.3, "RPBE-D3": -0.33, "HSE06-D3": -0.51, "ωB97M-V": -0.38}, {"member": "bare monoclinic HfO₂(-111)", "note": "0.8 per nm²; As bonded to the surface's Hf at 2.97 Å; its class is unchecked against measurements", "r²SCAN+rVV10": -0.64, "rev-vdW-DF2": -0.53, "RPBE-D3": -0.55, "HSE06-D3": -0.76, "ωB97M-V": -0.67}], "agreement": {"margin": 0.05, "all methods": {"on_each_member's_sign": {"agree": 13, "disagree": 0}, "on_each_pair's_order": {"agree": 63, "disagree": 1, "too_close_to_tell": 14}}, "rev-vdW-DF2 against r²SCAN+rVV10": {"on_each_member's_sign": {"agree": 13, "disagree": 0}, "on_each_pair's_order": {"agree": 67, "disagree": 0, "too_close_to_tell": 11}, "mean_difference": 0.11, "mean_absolute_difference_as_percent_of_the_mean_size": 15.9, "mean_absolute_difference_in_changes_between_members_as_percent_of_their_mean_size": 15.2}, "RPBE-D3 against r²SCAN+rVV10": {"on_each_member's_sign": {"agree": 13, "disagree": 0}, "on_each_pair's_order": {"agree": 64, "disagree": 0, "too_close_to_tell": 14}, "mean_difference": 0.0669, "mean_absolute_difference_as_percent_of_the_mean_size": 12.6, "mean_absolute_difference_in_changes_between_members_as_percent_of_their_mean_size": 26.2}, "HSE06-D3 against r²SCAN+rVV10": {"on_each_member's_sign": {"agree": 13, "disagree": 0}, "on_each_pair's_order": {"agree": 67, "disagree": 0, "too_close_to_tell": 11}, "mean_difference": -0.125, "mean_absolute_difference_as_percent_of_the_mean_size": 18.0, "mean_absolute_difference_in_changes_between_members_as_percent_of_their_mean_size": 12.9}, "ωB97M-V against r²SCAN+rVV10": {"on_each_member's_sign": {"agree": 13, "disagree": 0}, "on_each_pair's_order": {"agree": 69, "disagree": 0, "too_close_to_tell": 9}, "mean_difference": -0.0108, "mean_absolute_difference_as_percent_of_the_mean_size": 4.4, "mean_absolute_difference_in_changes_between_members_as_percent_of_their_mean_size": 10.9}}}]}